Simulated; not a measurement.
{"series": "The wires of NiSi (MnP type) along [001]", "what_changes": "the diameter, and with it the cross-section's shape and any surplus element", "about": "These values are gathered from the members' own records, and the series may have further members that aren't given here. A pair of members is compared in the methods that have both. The methods disagree on it if two put it in opposite orders, each by more than any stated margin, and it's otherwise too close to tell if one is within that margin. Signs are counted likewise. A percentage is null where the mean size is within the margin. Agreement between methods doesn't show that they're right.", "quantities": [{"quantity": "the ballistic conductance per area along [001], in 1/(fΩ m²)", "methods_and_checks": ["Plane-wave DFT in VASP, for perfect, free-standing cuts through the crystal, relaxed in r²SCAN in their shortest repeat, and scaled to each other method's lattice. Sizes are nominal. The ballistic conductance counts the open channels at 300 K, and isn't a resistivity. It hasn't been checked against measurements."], "members": [{"member": "0.47 nm, of Ni4Si4", "note": "It has moments in r²SCAN, unlike the bulk in these runs. r²SCAN tends to overestimate a metal's moments, so they may be too large or spurious.", "r²SCAN": 0.907, "PBEsol": 0.941, "RPBE": 0.888}, {"member": "0.57 nm, of Ni6Si6", "note": "An atom moved by 0.7 Å from the ideal cut, so this has partly rebuilt itself, and may no longer have the named faces or the crystal's packing. It has moments in r²SCAN, unlike the bulk in these runs. r²SCAN tends to overestimate a metal's moments, so they may be too large or spurious. The methods differ by over half on the largest moment, which is part of their spread. Its moments gain only 9 meV, on few k-points, and weren't checked on denser ones, which removed some such gains in other wires.", "r²SCAN": 0.343, "PBEsol": 0.546, "RPBE": 0.429}, {"member": "0.74 nm, of Ni10Si10", "note": "An atom moved by 0.9 Å from the ideal cut, so this has partly rebuilt itself, and may no longer have the named faces or the crystal's packing. In r²SCAN, PBEsol and RPBE the conductance changes by over half within 0.1 eV of the chemical potential, so a small error in the levels would move it much.", "r²SCAN": 0.553, "PBEsol": 0.533, "RPBE": 0.562}, {"member": "1.07 nm, of Ni21Si21", "note": "An atom moved by 1.6 Å from the ideal cut, so this has partly rebuilt itself, and may no longer have the named faces or the crystal's packing.", "r²SCAN": 0.349, "PBEsol": 0.344, "RPBE": 0.313}, {"member": "1.26 nm, of Ni29Si29", "note": "An atom moved by 1.8 Å from the ideal cut, so this has partly rebuilt itself, and may no longer have the named faces or the crystal's packing.", "r²SCAN": 0.314, "PBEsol": 0.321, "RPBE": 0.323}, {"member": "1.51 nm, of Ni42Si42", "note": "An atom moved by 2.2 Å from the ideal cut, so this has partly rebuilt itself, and may no longer have the named faces or the crystal's packing.", "r²SCAN": 0.207, "PBEsol": 0.213, "RPBE": 0.219}], "agreement": {"margin": 0.02, "all methods": {"on_each_member's_sign": {"agree": 6, "disagree": 0}, "on_each_pair's_order": {"agree": 12, "disagree": 0, "too_close_to_tell": 3}}, "PBEsol against r²SCAN": {"on_each_member's_sign": {"agree": 6, "disagree": 0}, "on_each_pair's_order": {"agree": 13, "disagree": 0, "too_close_to_tell": 2}, "mean_difference": 0.0375, "mean_absolute_difference_as_percent_of_the_mean_size": 10.3, "mean_absolute_difference_in_changes_between_members_as_percent_of_their_mean_size": 29.2}, "RPBE against r²SCAN": {"on_each_member's_sign": {"agree": 6, "disagree": 0}, "on_each_pair's_order": {"agree": 13, "disagree": 0, "too_close_to_tell": 2}, "mean_difference": 0.0102, "mean_absolute_difference_as_percent_of_the_mean_size": 6.4, "mean_absolute_difference_in_changes_between_members_as_percent_of_their_mean_size": 16.6}}}, {"quantity": "the excess energy over the bulk and any surplus element, for the nominal surface, in J/m²", "methods_and_checks": ["Plane-wave DFT in VASP, for perfect, free-standing cuts through the crystal, relaxed in r²SCAN in their shortest repeat, and scaled to each other method's lattice. Sizes are nominal. The ballistic conductance counts the open channels at 300 K, and isn't a resistivity. It hasn't been checked against measurements."], "members": [{"member": "0.47 nm, of Ni4Si4", "note": "It has moments in r²SCAN, unlike the bulk in these runs. r²SCAN tends to overestimate a metal's moments, so they may be too large or spurious.", "r²SCAN": 2.15, "PBEsol": 2.3, "RPBE": 1.71}, {"member": "0.57 nm, of Ni6Si6", "note": "An atom moved by 0.7 Å from the ideal cut, so this has partly rebuilt itself, and may no longer have the named faces or the crystal's packing. It has moments in r²SCAN, unlike the bulk in these runs. r²SCAN tends to overestimate a metal's moments, so they may be too large or spurious. The methods differ by over half on the largest moment, which is part of their spread. Its moments gain only 9 meV, on few k-points, and weren't checked on denser ones, which removed some such gains in other wires.", "r²SCAN": 2.19, "PBEsol": 2.34, "RPBE": 1.74}, {"member": "0.74 nm, of Ni10Si10", "note": "An atom moved by 0.9 Å from the ideal cut, so this has partly rebuilt itself, and may no longer have the named faces or the crystal's packing. In r²SCAN, PBEsol and RPBE the conductance changes by over half within 0.1 eV of the chemical potential, so a small error in the levels would move it much.", "r²SCAN": 2.13, "PBEsol": 2.26, "RPBE": 1.69}, {"member": "1.07 nm, of Ni21Si21", "note": "An atom moved by 1.6 Å from the ideal cut, so this has partly rebuilt itself, and may no longer have the named faces or the crystal's packing.", "r²SCAN": 2.05, "PBEsol": 2.18, "RPBE": 1.64}, {"member": "1.26 nm, of Ni29Si29", "note": "An atom moved by 1.8 Å from the ideal cut, so this has partly rebuilt itself, and may no longer have the named faces or the crystal's packing.", "r²SCAN": 2.04, "PBEsol": 2.16, "RPBE": 1.63}, {"member": "1.51 nm, of Ni42Si42", "note": "An atom moved by 2.2 Å from the ideal cut, so this has partly rebuilt itself, and may no longer have the named faces or the crystal's packing.", "r²SCAN": 2.03, "PBEsol": 2.16, "RPBE": 1.63}], "agreement": {"margin": 0.03, "all methods": {"on_each_member's_sign": {"agree": 6, "disagree": 0}, "on_each_pair's_order": {"agree": 10, "disagree": 0, "too_close_to_tell": 5}}, "PBEsol against r²SCAN": {"on_each_member's_sign": {"agree": 6, "disagree": 0}, "on_each_pair's_order": {"agree": 11, "disagree": 0, "too_close_to_tell": 4}, "mean_difference": 0.135, "mean_absolute_difference_as_percent_of_the_mean_size": 6.4, "mean_absolute_difference_in_changes_between_members_as_percent_of_their_mean_size": 17.4}, "RPBE against r²SCAN": {"on_each_member's_sign": {"agree": 6, "disagree": 0}, "on_each_pair's_order": {"agree": 10, "disagree": 0, "too_close_to_tell": 5}, "mean_difference": -0.425, "mean_absolute_difference_as_percent_of_the_mean_size": 20.3, "mean_absolute_difference_in_changes_between_members_as_percent_of_their_mean_size": 30.6}}}]}